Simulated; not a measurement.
{"series": "Diffusion of V along the Σ5 (210)[001] symmetric tilt boundary of metals", "what_changes": "the host", "about": "These values are gathered from the members' own records, and the series may have further members that aren't given here. A pair of members is compared in the methods that have both. The methods disagree on it if two put it in opposite orders, each by more than any stated margin, and it's otherwise too close to tell if one is within that margin. Signs are counted likewise. A percentage is null where the mean size is within the margin. Agreement between methods doesn't show that they're right.", "quantities": [{"quantity": "activation energy in the easiest direction, in eV", "methods_and_checks": ["r²SCAN forms and saddles in the DFT code, from a learned potential's search, with the other methods as single points on those structures, scaled to their own lattices. They're at 0 K, with one defect in a small periodic cell. Each activation energy counts from the lowest state in its own cell, so a boundary that binds the mover can have a higher one than the crystal and still carry more. H, B, C, N and O were made to travel only as interstitials. This sort missed its lab check, of activation energies in metals. Differences between guests in one metal were off by 0.41 eV, or 148% of their measured size. Differences between metals' self-diffusion were off by 0.50 eV, or 54% of their measured size. Most guests' measurements are of the triple product, which includes segregation, and were compared with the route's top over the guest in the perfect crystal. The median of three of our higher-energy boundaries stood for a polycrystal. Each was taken in its easiest direction, though a real polycrystal needs the harder ones too."], "members": [{"member": "Cu (fcc)", "r²SCAN": 1.03, "PBEsol": 0.96, "RPBE": 0.84}, {"member": "Mo (bcc)", "r²SCAN": 2.04, "PBEsol": 2.04, "RPBE": 1.96}, {"member": "Rh (fcc)", "r²SCAN": 1.76, "PBEsol": 1.9, "RPBE": 1.62}, {"member": "Ir (fcc)", "r²SCAN": 2.91, "PBEsol": 2.97, "RPBE": 2.69}], "agreement": {"margin": 0.05, "all methods": {"on_each_member's_sign": {"agree": 4, "disagree": 0}, "on_each_pair's_order": {"agree": 6, "disagree": 0}}, "PBEsol against r²SCAN": {"on_each_member's_sign": {"agree": 4, "disagree": 0}, "on_each_pair's_order": {"agree": 6, "disagree": 0}, "mean_difference": 0.0325, "mean_absolute_difference_as_percent_of_the_mean_size": 3.5, "mean_absolute_difference_in_changes_between_members_as_percent_of_their_mean_size": 11.7}, "RPBE against r²SCAN": {"on_each_member's_sign": {"agree": 4, "disagree": 0}, "on_each_pair's_order": {"agree": 6, "disagree": 0}, "mean_difference": -0.158, "mean_absolute_difference_as_percent_of_the_mean_size": 8.1, "mean_absolute_difference_in_changes_between_members_as_percent_of_their_mean_size": 7.9}}}, {"quantity": "segregation energy of the lowest state, in eV (negative where it's bound)", "methods_and_checks": ["r²SCAN forms and saddles in the DFT code, from a learned potential's search, with the other methods as single points on those structures, scaled to their own lattices. They're at 0 K, with one defect in a small periodic cell. Each activation energy counts from the lowest state in its own cell, so a boundary that binds the mover can have a higher one than the crystal and still carry more. H, B, C, N and O were made to travel only as interstitials. This sort missed its lab check, of activation energies in metals. Differences between guests in one metal were off by 0.41 eV, or 148% of their measured size. Differences between metals' self-diffusion were off by 0.50 eV, or 54% of their measured size. Most guests' measurements are of the triple product, which includes segregation, and were compared with the route's top over the guest in the perfect crystal. The median of three of our higher-energy boundaries stood for a polycrystal. Each was taken in its easiest direction, though a real polycrystal needs the harder ones too."], "members": [{"member": "Cu (fcc)", "r²SCAN": -0.28, "PBEsol": -0.18, "RPBE": -0.17}, {"member": "Mo (bcc)", "r²SCAN": -0.02, "PBEsol": 0.0, "RPBE": 0.01}, {"member": "Rh (fcc)", "r²SCAN": -0.2, "PBEsol": -0.21, "RPBE": -0.16}, {"member": "Ir (fcc)", "r²SCAN": -0.08, "PBEsol": -0.08, "RPBE": -0.07}], "agreement": {"margin": 0.05, "all methods": {"on_each_member's_sign": {"agree": 3, "disagree": 0, "too_close_to_tell": 1}, "on_each_pair's_order": {"agree": 5, "disagree": 0, "too_close_to_tell": 1}}, "PBEsol against r²SCAN": {"on_each_member's_sign": {"agree": 3, "disagree": 0, "too_close_to_tell": 1}, "on_each_pair's_order": {"agree": 5, "disagree": 0, "too_close_to_tell": 1}, "mean_difference": 0.0275, "mean_absolute_difference_as_percent_of_the_mean_size": 22.4, "mean_absolute_difference_in_changes_between_members_as_percent_of_their_mean_size": 38.9}, "RPBE against r²SCAN": {"on_each_member's_sign": {"agree": 3, "disagree": 0, "too_close_to_tell": 1}, "on_each_pair's_order": {"agree": 5, "disagree": 0, "too_close_to_tell": 1}, "mean_difference": 0.0475, "mean_absolute_difference_as_percent_of_the_mean_size": 32.8, "mean_absolute_difference_in_changes_between_members_as_percent_of_their_mean_size": 34.4}}}, {"quantity": "activation energy in the easiest direction less the perfect crystal's, in eV", "methods_and_checks": ["r²SCAN forms and saddles in the DFT code, from a learned potential's search, with the other methods as single points on those structures, scaled to their own lattices. They're at 0 K, with one defect in a small periodic cell. Each activation energy counts from the lowest state in its own cell, so a boundary that binds the mover can have a higher one than the crystal and still carry more. H, B, C, N and O were made to travel only as interstitials. This sort missed its lab check, of activation energies in metals. Differences between guests in one metal were off by 0.41 eV, or 148% of their measured size. Differences between metals' self-diffusion were off by 0.50 eV, or 54% of their measured size. Most guests' measurements are of the triple product, which includes segregation, and were compared with the route's top over the guest in the perfect crystal. The median of three of our higher-energy boundaries stood for a polycrystal. Each was taken in its easiest direction, though a real polycrystal needs the harder ones too."], "members": [{"member": "Cu (fcc)", "r²SCAN": -0.88, "PBEsol": -1.08, "RPBE": -0.82}, {"member": "Mo (bcc)", "r²SCAN": -2.54, "PBEsol": -2.36, "RPBE": -2.14}, {"member": "Rh (fcc)", "r²SCAN": -1.77, "PBEsol": -2.01, "RPBE": -1.67}, {"member": "Ir (fcc)", "r²SCAN": -1.44, "PBEsol": -1.75, "RPBE": -1.42}], "agreement": {"margin": 0.05, "all methods": {"on_each_member's_sign": {"agree": 4, "disagree": 0}, "on_each_pair's_order": {"agree": 6, "disagree": 0}}, "PBEsol against r²SCAN": {"on_each_member's_sign": {"agree": 4, "disagree": 0}, "on_each_pair's_order": {"agree": 6, "disagree": 0}, "mean_difference": -0.142, "mean_absolute_difference_as_percent_of_the_mean_size": 14.0, "mean_absolute_difference_in_changes_between_members_as_percent_of_their_mean_size": 28.4}, "RPBE against r²SCAN": {"on_each_member's_sign": {"agree": 4, "disagree": 0}, "on_each_pair's_order": {"agree": 6, "disagree": 0}, "mean_difference": 0.145, "mean_absolute_difference_as_percent_of_the_mean_size": 8.7, "mean_absolute_difference_in_changes_between_members_as_percent_of_their_mean_size": 22.2}}}, {"quantity": "activation energy of that mover's dilute flux in the easiest direction less the perfect crystal's, in eV (with the segregation energy counted)", "methods_and_checks": ["r²SCAN forms and saddles in the DFT code, from a learned potential's search, with the other methods as single points on those structures, scaled to their own lattices. They're at 0 K, with one defect in a small periodic cell. Each activation energy counts from the lowest state in its own cell, so a boundary that binds the mover can have a higher one than the crystal and still carry more. H, B, C, N and O were made to travel only as interstitials. This sort missed its lab check, of activation energies in metals. Differences between guests in one metal were off by 0.41 eV, or 148% of their measured size. Differences between metals' self-diffusion were off by 0.50 eV, or 54% of their measured size. Most guests' measurements are of the triple product, which includes segregation, and were compared with the route's top over the guest in the perfect crystal. The median of three of our higher-energy boundaries stood for a polycrystal. Each was taken in its easiest direction, though a real polycrystal needs the harder ones too."], "members": [{"member": "Cu (fcc)", "r²SCAN": -1.16, "PBEsol": -1.26, "RPBE": -0.99}, {"member": "Mo (bcc)", "r²SCAN": -2.56, "PBEsol": -2.36, "RPBE": -2.13}, {"member": "Rh (fcc)", "r²SCAN": -1.97, "PBEsol": -2.21, "RPBE": -1.83}, {"member": "Ir (fcc)", "r²SCAN": -1.52, "PBEsol": -1.83, "RPBE": -1.49}], "agreement": {"margin": 0.05, "all methods": {"on_each_member's_sign": {"agree": 4, "disagree": 0}, "on_each_pair's_order": {"agree": 6, "disagree": 0}}, "PBEsol against r²SCAN": {"on_each_member's_sign": {"agree": 4, "disagree": 0}, "on_each_pair's_order": {"agree": 6, "disagree": 0}, "mean_difference": -0.112, "mean_absolute_difference_as_percent_of_the_mean_size": 11.8, "mean_absolute_difference_in_changes_between_members_as_percent_of_their_mean_size": 35.9}, "RPBE against r²SCAN": {"on_each_member's_sign": {"agree": 4, "disagree": 0}, "on_each_pair's_order": {"agree": 6, "disagree": 0}, "mean_difference": 0.193, "mean_absolute_difference_as_percent_of_the_mean_size": 10.7, "mean_absolute_difference_in_changes_between_members_as_percent_of_their_mean_size": 26.5}}}]}